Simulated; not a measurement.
{"series": "Adsorption of the hydrides of Si, P, S and Cl on bare bixbyite In₂O₃(111)", "what_changes": "the element", "about": "These values are gathered from the members' own records, and the series may have further members that aren't given here. A pair of members is compared in the methods that have both. The methods disagree on it if two put it in opposite orders, each by more than any stated margin, and it's otherwise too close to tell if one is within that margin. Signs are counted likewise. A percentage is null where the mean size is within the margin. Agreement between methods doesn't show that they're right.", "quantities": [{"quantity": "adsorption energy, in eV", "methods_and_checks": ["Plane-wave PAW DFT, with one adsorbate in a periodic slab's cell. A learned potential proposed the poses, r²SCAN+rVV10 relaxed the best, and the other functionals took its lowest structure, which they relaxed again on metals and left as it was elsewhere, so another form may be lower in them. Each value is for the lowest structure found in which the adsorbate stays whole, counted from the clean slab and the free adsorbate, and is negative for binding. A member that reacted in every start, or in effect in its lowest structure, is missing. Reactions weren't searched for and no barrier was calculated, so a member with no remark on a lower product may be only metastable too. Members can also differ in their cell, as each one's coverage shows, and unlike surfaces in their slab's thickness and in how fully they're ended."], "members": [{"member": "H2S", "note": "0.6 per nm²; S bonded to the surface's In at 2.82 Å, hydrogen-bonded; the search also met a lower product of a reaction, at -2.35 eV in r²SCAN+rVV10; its class is unchecked against measurements", "r²SCAN+rVV10": -0.71, "rev-vdW-DF2": -0.6, "RPBE-D3": -0.55, "HSE06-D3": -0.72, "ωB97M-V": -0.64}, {"member": "HCl", "note": "0.6 per nm²; no bond to the surface; the search also met a lower product of a reaction, at -2.81 eV in r²SCAN+rVV10; its class is unchecked against measurements", "r²SCAN+rVV10": -0.4, "rev-vdW-DF2": -0.31, "RPBE-D3": -0.29, "HSE06-D3": -0.37, "ωB97M-V": -0.4}], "agreement": {"margin": 0.05, "all methods": {"on_each_member's_sign": {"agree": 2, "disagree": 0}, "on_each_pair's_order": {"agree": 1, "disagree": 0}}, "rev-vdW-DF2 against r²SCAN+rVV10": {"on_each_member's_sign": {"agree": 2, "disagree": 0}, "on_each_pair's_order": {"agree": 1, "disagree": 0}, "mean_difference": 0.1, "mean_absolute_difference_as_percent_of_the_mean_size": 18.0, "mean_absolute_difference_in_changes_between_members_as_percent_of_their_mean_size": 6.5}, "RPBE-D3 against r²SCAN+rVV10": {"on_each_member's_sign": {"agree": 2, "disagree": 0}, "on_each_pair's_order": {"agree": 1, "disagree": 0}, "mean_difference": 0.135, "mean_absolute_difference_as_percent_of_the_mean_size": 24.3, "mean_absolute_difference_in_changes_between_members_as_percent_of_their_mean_size": 16.1}, "HSE06-D3 against r²SCAN+rVV10": {"on_each_member's_sign": {"agree": 2, "disagree": 0}, "on_each_pair's_order": {"agree": 1, "disagree": 0}, "mean_difference": 0.01, "mean_absolute_difference_as_percent_of_the_mean_size": 3.6, "mean_absolute_difference_in_changes_between_members_as_percent_of_their_mean_size": 12.9}, "ωB97M-V against r²SCAN+rVV10": {"on_each_member's_sign": {"agree": 2, "disagree": 0}, "on_each_pair's_order": {"agree": 1, "disagree": 0}, "mean_difference": 0.035, "mean_absolute_difference_as_percent_of_the_mean_size": 6.3, "mean_absolute_difference_in_changes_between_members_as_percent_of_their_mean_size": 22.6}}}]}